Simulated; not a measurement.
{"material": "amorphous Ge₁₂Sb₁₂Se₇₆", "family": "chalcogenide glasses", "design": {"Ge": 12, "As": 0, "Sb": 12, "Si": 0, "Ga": 0, "chalcogens": {"Se": 100}}, "nominal_atomic_percent": {"Ge": 12, "Sb": 12, "Se": 76.0}, "method": "One small cell of this glass. Two learned potentials were used, both NEPs fitted to r²SCAN-D3. The second is the first, fitted further with 1,739 structures of Sb with S, Se or Te. The second quenched this cell from the melt, at the density of its own larger glasses. The first's quench, which is also among the runs, only gave the glass's own record its density. r²SCAN-D3 in the DFT code relaxed the atoms without spin, with the volume held, and HSE06 was run on the result. A gap lies between a cell's highest filled and lowest empty levels at Γ. The gap without tail states leaves about four orbitals per hundred atoms out of each band. The formation energy is from the elements' crystals, with no correction. The quench is many orders of magnitude faster than any real melt's, and the glass has no hydrogen or pores, so a deposited film may be denser or lighter. This composition may crystallise or unmix when it is really melted. The potentials' structures are approximate, which can leave the gaps a little too narrow, and the second's haven't been compared with measurements.", "check_against_measurements": "None of these values has been checked against measurements.", "atoms_in_the_cell": {"Ge": 10, "Sb": 10, "Se": 63}, "shows_crystalline_order": false, "formation_energy_ev_per_atom": -0.084, "r2scan_gap_ev": null, "r2scan_gap_without_tail_states_ev": 1.629, "hse06_gap_ev": null, "hse06_gap_without_tail_states_ev": 2.165, "relaxation": {"converged": true, "largest_force_left_ev_per_angstrom": 0.044}, "structure_from_the_learned_potential": {"cubic_cell_side_angstrom": 13.933, "positions_angstrom": {"Ge": [[3.535, 13.764, 4.491], [3.396, 0.307, 1.456], [6.453, 3.396, 10.893], [3.095, 8.234, 10.387], [8.848, 4.711, 2.765], [10.014, 13.573, 10.772], [1.531, 12.853, 8.68], [9.447, 12.526, 3.721], [8.836, 1.603, 4.697], [12.506, 7.473, 6.723]], "Sb": [[0.591, 2.918, 13.562], [1.947, 3.17, 5.779], [6.507, 11.313, 13.587], [5.325, 3.409, 2.605], [12.536, 2.538, 3.092], [10.795, 2.871, 12.883], [3.51, 7.113, 0.654], [13.552, 1.601, 8.56], [6.904, 9.908, 3.14], [11.238, 5.9, 10.266]], "Se": [[0.703, 0.219, 10.475], [3.462, 5.336, 5.947], [3.805, 8.229, 8.095], [13.535, 9.535, 6.045], [6.38, 8.965, 0.789], [2.181, 6.728, 7.319], [8.841, 0.593, 2.558], [3.856, 5.579, 2.692], [5.164, 8.357, 11.574], [8.252, 3.896, 4.916], [0.916, 10.546, 8.809], [5.555, 10.657, 11.272], [0.125, 11.152, 2.81], [0.533, 3.911, 2.029], [6.695, 5.169, 7.982], [4.108, 1.687, 5.863], [10.682, 1.889, 10.404], [8.958, 10.919, 12.748], [9.291, 7.043, 3.024], [4.688, 11.719, 7.209], [1.792, 10.16, 10.971], [6.495, 13.846, 11.313], [11.62, 13.023, 4.573], [3.496, 5.204, 12.373], [7.183, 2.981, 8.666], [13.718, 8.608, 13.727], [8.033, 12.186, 5.653], [11.517, 7.809, 13.819], [11.625, 11.986, 9.92], [7.377, 5.443, 11.681], [2.759, 10.805, 0.169], [13.209, 6.108, 4.874], [13.254, 6.76, 8.86], [7.639, 6.548, 9.617], [10.951, 4.208, 1.816], [0.472, 13.821, 6.782], [1.922, 6.24, 10.96], [12.699, 4.576, 12.241], [3.888, 13.112, 8.888], [10.936, 1.014, 5.791], [9.839, 13.065, 13.103], [7.355, 1.791, 12.403], [2.439, 10.695, 2.495], [10.763, 8.089, 11.603], [7.238, 4.322, 1.076], [7.153, 0.411, 5.93], [9.913, 9.032, 8.564], [4.041, 2.399, 0.56], [9.384, 10.513, 2.536], [10.562, 11.234, 7.989], [7.977, 13.29, 9.564], [13.264, 9.122, 3.693], [1.593, 3.235, 8.33], [10.139, 7.753, 6.582], [7.326, 7.556, 4.187], [3.054, 11.658, 5.563], [12.43, 3.933, 5.399], [12.577, 1.221, 13.883], [4.086, 3.35, 10.858], [1.691, 0.474, 3.124], [2.649, 13.081, 13.457], [5.169, 13.361, 2.773], [0.898, 6.915, 1.014]]}}, "structure_relaxed_by_dft": {"cubic_cell_side_angstrom": 13.933, "positions_angstrom": {"Ge": [[3.917, 0.501, 4.469], [3.222, 1.065, 1.424], [6.43, 2.689, 11.075], [3.597, 8.597, 9.835], [8.568, 4.297, 2.891], [10.23, 12.989, 10.825], [2.041, 13.594, 8.792], [9.343, 11.973, 3.825], [8.659, 1.012, 4.613], [12.224, 7.503, 6.892]], "Sb": [[0.495, 4.212, 0.118], [2.136, 3.465, 6.037], [7.137, 10.822, 13.825], [4.564, 4.314, 2.579], [12.387, 2.675, 3.26], [11.202, 2.863, 12.353], [3.632, 7.572, 13.652], [13.766, 2.167, 8.634], [6.79, 9.239, 2.903], [11.18, 5.74, 9.83]], "Se": [[0.879, 0.708, 10.555], [3.847, 5.457, 5.726], [4.368, 8.478, 7.594], [13.507, 9.337, 6.034], [6.908, 8.241, 0.521], [2.729, 7.469, 6.272], [8.817, 13.887, 2.502], [3.747, 6.74, 2.231], [5.743, 8.807, 10.902], [8.022, 3.241, 4.953], [1.385, 11.322, 8.441], [5.217, 10.825, 12.062], [12.872, 10.322, 2.431], [13.921, 4.661, 2.598], [6.343, 4.57, 8.344], [4.45, 2.225, 5.983], [11.004, 1.249, 10.332], [9.428, 10.263, 12.715], [9.296, 6.457, 3.528], [4.805, 12.091, 7.327], [2.008, 10.299, 10.433], [6.913, 13.387, 12.015], [11.508, 12.559, 4.68], [3.732, 5.555, 11.984], [7.553, 2.669, 8.929], [13.384, 8.087, 13.108], [7.705, 11.673, 5.536], [11.824, 6.414, 13.776], [11.646, 11.684, 9.413], [7.069, 4.885, 11.911], [2.324, 11.702, 1.462], [13.276, 5.763, 5.616], [12.882, 7.566, 9.169], [7.269, 6.104, 9.882], [10.328, 3.326, 1.695], [0.906, 0.5, 6.854], [2.208, 6.905, 10.813], [12.976, 4.253, 10.96], [4.383, 13.921, 8.937], [10.754, 0.61, 5.775], [10.465, 12.329, 13.092], [7.794, 1.54, 12.692], [0.342, 12.204, 2.678], [10.247, 6.716, 12.1], [6.833, 4.402, 1.276], [6.971, 13.895, 5.923], [9.21, 8.962, 8.486], [3.312, 3.24, 0.394], [9.344, 9.923, 2.7], [9.959, 11.132, 7.884], [7.996, 12.716, 10.007], [13.908, 8.722, 3.787], [1.789, 3.892, 8.525], [9.836, 7.626, 6.66], [7.212, 7.129, 4.367], [3.476, 12.274, 5.41], [12.055, 3.737, 5.674], [13.118, 1.895, 13.86], [4.225, 2.104, 11.003], [1.838, 1.069, 3.355], [2.494, 13.375, 13.764], [5.278, 0.583, 2.484], [1.125, 7.349, 0.696]]}}, "notes_on_the_results": {"why_null": "Values of r2scan_gap_ev and hse06_gap_ev that aren't known to be sound are left out."}, "run_times": ["the first learned potential's quench at 0.5 K/ps in LAMMPS, 4 melts to a run, 4 runs (400 atoms): 5,148 to 5,183 s each on 4 vCPUs (AMD EPYC).", "the second learned potential's quench at 0.5 K/ps in LAMMPS, 16 melts to a run: 5,697 s on 16 vCPUs (AMD EPYC).", "the second learned potential's quench of small cells in LAMMPS, 6 cells to a run: 93 s on 8 vCPUs (Intel Xeon).", "r²SCAN-D3 relaxation of the atoms in the DFT code, 6 cells to a run: 1,415 s on 16 vCPUs (Intel Xeon).", "HSE06 single point, 6 cells to a run: 190 s on 16 vCPUs (Intel Xeon).", "r²SCAN-D3 single point, 6 cells to a run: 104 s on 16 vCPUs (AMD EPYC)."]}